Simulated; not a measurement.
{"film": "amorphous In–Ga–Zn oxide (In:Ga:Zn = 3:2:1)", "defect": "one added Cl", "series": "Added Cl atoms in amorphous In–Ga–Zn oxide (In:Ga:Zn = 3:2:1), from site to site", "method": "Plane-wave PAW DFT in our DFT code, at the one k-point (¼, ¼, ¼) and at the film's own fixed lattice. r²SCAN found the structures, with the middle of a smooth cutoff at 330 eV in the searches and then at 540 eV. HSE06, DD-PBE0 and HISS are single points at those structures, at 510 eV. DD-PBE0 has 1/ε∞ = 0.267 of exact exchange, by the film's calculated ε∞, and HISS is a double range-separated hybrid. An even number of electrons was relaxed without spin, and then tested for a lower magnetic state in r²SCAN, but not in the hybrids. \"HSE06, relaxed\" is no single point, but has each structure converged again in HSE06. At each charge DFT relaxed starting structures about the site. Where a first round of those gave a form of the wanted sort, with an even number of electrons, a learned potential proposed more. The lowest form of that sort was taken, which needn't be the lowest in the cell. Where hops were searched, it then settled, step by step, into any lower minimum that it reaches with its charge kept, either over less than 0.2 eV or, if that minimum is no hop away, by a way no higher than its lowest hop. The film wasn't annealed about it. Only the ion Cl⁻ was searched, between the film's atoms or in the place of an O that it pushes out. The first starts lay within about 3.5 Å of the chosen O, and were followed wherever they relaxed to. A hop moves the defect by over 1.5 Å, or changes which anions are bonded to each other. It keeps its charge all the way, and in r²SCAN has a barrier back of at least 0.15 eV. Ways on which the charge leaves for a band weren't aimed at, and don't count. A move of under 2.5 Å counts only if the ion both loses a metal and gains one. Changing places with an O was hardly searched. A hop may only cross the void that it's in, and leaving that can take several times as much, so the lowest doesn't show how mobile it is. A hop's barrier is r²SCAN's highest saddle over the start, with no zero-point energy or correction for images. Where it has several, those within 0.1 eV of that one were tested too, and some lower ones, as where its prefactor is large. Its rate adds the waiting time over any of them that lengthens the wait by a quarter or more in some method. An untested one may still be the slowest. A rate is along that one way, and counts no time in any minimum but the start. A hop's end may fall further. A single hop may be undone, so these aren't the activation energies of diffusion. Climbing-image nudged elastic bands (NEBs) ran towards the likeliest neighbouring minima. A saddle was sought at each hump, and any that converged was relaxed down both sides, until saddles, or NEBs with no hump, joined the two ends, or a few rounds had run. The lowest hops found are given, with each sort of end in turn. Rates are from harmonic transition-state theory with quantum modes and no thermal expansion, times Skodje and Truhlar's tunnelling factor for a parabolic barrier. A prefactor is one saddle's rate divided by exp(−barrier/kT), so it includes the zero-point energy, which the barrier leaves out. Every method's rate has r²SCAN's prefactor, in which any other mode within 15 cm⁻¹ of zero counts as 15. The modes are the whole cell's, at the lower cutoff. Structures and charges are r²SCAN's. A way that was still unjoined after a few rounds of NEBs was dropped, unless those put it under every joined hop, in which case more were run. In, Ga and Zn count as bonded to O, F or N within 2.65, 2.35 and 2.5 Å, and to Cl within 0.35 more. Two anions are bonded within 2.1 Å, or 2.3 with Cl. A metal's count of O leaves out an added O₂. Its bond to O is broken or made if it passes that length by 0.15 Å on both sides.", "film's_making": "The film is modelled by 8 cubic, periodic and stoichiometric cells of 174 atoms, with no surface and no hydrogen of their own. A learned potential cooled each from a melt, at 10 K/ps from 1,900 to 700 K, at no pressure. r²SCAN relaxed the cells to zero pressure, though a cube keeps a shear stress of about 1 GPa, and aged them: it put a vacancy (neutral, and +2) or a proton at each O, or a hydride beside each metal atom, relaxed, undid that and relaxed again, and kept any form that was over 0.04 eV lower with no O–O or metal–metal bond. A wider search can still find lower ones. A sputtered or ALD film isn't made so, and its structure may differ.", "known_errors": "At 14 sites of seven such defects in two compositions, r²SCAN's search was repeated with about twice the starts and paths. Two, of F and Cl in an O's place, found lower starts and hadn't ended. Of the others' 14 lowest barriers, eight stayed within 0.05 eV, and six fell, by 3 to 23%, so a lower hop is often missed. Converged again in cells four times as large, in r²SCAN at the lower cutoff, 13 barriers moved by 0.06 eV (root mean square; 4% of their mean), and one of them by about 20%. Another, which moves 26 atoms, didn't converge there. At the same structures, 94 r²SCAN barriers, none of them O₂'s, differed in VASP by 0.05 eV (root mean square; 4% of their mean), and the oxide ion's by 9%. Against the RPA at the same structures, 131 barriers of F, Cl, N₂ and the oxide ion differed by 8% in r²SCAN, 4% in HSE06, 5% in DD-PBE0 and 14% in HISS (root mean squares, over their mean of 1.3 eV). These defects' prefactors weren't tested, and nor was the harmonic approximation.", "lab_check": "We know of no measured barrier or rate that is surely this defect's, so these values are unchecked.", "cell": {"atoms": "In36 Ga24 Zn12 O102", "side_Å": 13.03, "film's_density_g/cm³": 6.15}, "site": "cell 4, site 122, an O that was chosen at random, apart from its cell's others", "charges": [{"charge": "−1", "start": {"it_is": "a chloride ion", "its_anions": [{"atom": "Cl", "its_metals_(and_how_many_O_each_has)": "Ga at 2.33 Å (5 O), In at 2.79 Å (5 O)", "Bader_charge_e": -0.68}]}, "search": "21 relaxations at neighbouring places, 32 NEBs and 21 saddles, some of which may be the same", "hops": [{"hop": "Cl moves to another place", "its_move_Å": 4.96, "its_metals": {"kept": "none", "lost": "InGa", "gained": "InZn"}, "saddles_on_the_way": 4, "film's_change": {"furthest_move": "Cl by 4.96 Å", "move_over_0.5_Å": "1 Cl, 4 O and 3 In", "bonds_broken": "4 In–O and 1 Zn–O", "bonds_made": "4 In–O and 2 Ga–O"}, "saddle": {"its_unstable_mode_moves_most": "Cl", "its_anions": [{"atom": "Cl", "its_metals_(and_how_many_O_each_has)": "In at 2.64 Å (5 O), Zn at 2.66 Å (4 O), In at 2.76 Å (4 O)", "Bader_charge_e": -0.7}], "atoms_within_3.5_Å_of_the_moving_Cl_xyz": "Cl 0.00 0.00 0.00; In 0.91 -2.47 0.18; Zn -0.49 2.58 0.41; In 1.90 0.48 1.93; O 1.19 -1.45 2.02; Ga -2.51 0.45 -1.11; O -1.52 2.06 -1.21; O -2.63 -1.08 0.11; O 1.41 2.37 0.95; O 1.33 -2.01 -1.84; Zn 0.08 -1.06 -2.88; Zn 0.11 2.01 -2.38; O -1.75 -0.68 -2.54; In -1.75 -1.57 2.14; O 1.96 1.68 -1.95", "imaginary_wavenumber_cm⁻¹": 53}, "end": {"it_is": "a chloride ion", "its_anions": [{"atom": "Cl", "its_metals_(and_how_many_O_each_has)": "In at 2.48 Å (5 O), Zn at 2.60 Å (3 O)", "Bader_charge_e": -0.67}]}, "end_over_the_start_eV": {"r²SCAN": 1.27, "HSE06": 1.29, "DD-PBE0": 1.28, "HISS": 1.28, "HSE06, relaxed": 1.31}, "barrier_eV": {"r²SCAN": 1.68, "HSE06": 1.75, "DD-PBE0": 1.76, "HISS": 1.86, "HSE06, relaxed": 1.77}, "barrier's_range_across_methods": {"eV": 0.18, "percent_of_their_mean": 10}, "zero-point_change_eV": -0.02, "rates": {"100 °C": {"prefactor_THz": 11.0, "log10_of_the_rate_per_second": {"r²SCAN": -9.7, "HSE06": -10.6, "DD-PBE0": -10.7, "HISS": -12.1, "HSE06, relaxed": -10.9}, "range_in_decades": 2.4}, "250 °C": {"prefactor_THz": 10.0, "log10_of_the_rate_per_second": {"r²SCAN": -3.2, "HSE06": -3.8, "DD-PBE0": -3.9, "HISS": -4.9, "HSE06, relaxed": -4.1}, "range_in_decades": 1.7}, "400 °C": {"prefactor_THz": 9.9, "log10_of_the_rate_per_second": {"r²SCAN": 0.4, "HSE06": -0.1, "DD-PBE0": -0.2, "HISS": -1.0, "HSE06, relaxed": -0.3}, "range_in_decades": 1.4}}}, {"hop": "Cl moves to another place", "its_move_Å": 4.33, "its_metals": {"kept": "none", "lost": "InGa", "gained": "In2Zn"}, "saddles_on_the_way": 1, "film's_change": {"furthest_move": "Cl by 4.33 Å", "move_over_0.5_Å": "1 Cl, 5 O, 1 In and 3 Zn", "bonds_broken": "2 In–O and 3 Zn–O", "bonds_made": "1 In–O"}, "saddle": {"its_unstable_mode_moves_most": "Cl", "its_anions": [{"atom": "Cl", "its_metals_(and_how_many_O_each_has)": "In at 2.42 Å (4 O), In at 2.55 Å (5 O), In at 2.73 Å (6 O)", "Bader_charge_e": -0.63}], "atoms_within_3.5_Å_of_the_moving_Cl_xyz": "Cl 0.00 0.00 0.00; In -2.00 -1.34 -0.26; O 1.46 2.01 0.20; In -0.22 2.00 1.56; In 2.58 0.39 -0.79; O 0.91 -2.57 -0.22; O -2.65 0.42 0.68; O -1.12 -1.81 -2.12; Ga 0.69 -2.19 -2.01; O -1.51 -2.33 1.52; O 1.91 -0.85 -2.39; O 0.65 0.70 3.09; O 3.30 -1.06 0.48", "imaginary_wavenumber_cm⁻¹": 76}, "end": {"it_is": "a chloride ion", "its_anions": [{"atom": "Cl", "its_metals_(and_how_many_O_each_has)": "Zn at 2.41 Å (3 O), In at 2.60 Å (5 O), In at 2.77 Å (4 O)", "Bader_charge_e": -0.64}]}, "end_over_the_start_eV": {"r²SCAN": 1.8, "HSE06": 1.73, "DD-PBE0": 1.71, "HISS": 1.55, "HSE06, relaxed": 1.73}, "barrier_eV": {"r²SCAN": 2.18, "HSE06": 2.02, "DD-PBE0": 1.99, "HISS": 1.8, "HSE06, relaxed": 2.03}, "barrier's_range_across_methods": {"eV": 0.37, "percent_of_their_mean": 19}, "zero-point_change_eV": 0.08, "rates": {"100 °C": {"prefactor_THz": 0.39, "log10_of_the_rate_per_second": {"r²SCAN": -17.8, "HSE06": -15.7, "DD-PBE0": -15.3, "HISS": -12.7, "HSE06, relaxed": -15.9}, "range_in_decades": 5.0}, "250 °C": {"prefactor_THz": 0.63, "log10_of_the_rate_per_second": {"r²SCAN": -9.2, "HSE06": -7.6, "DD-PBE0": -7.4, "HISS": -5.6, "HSE06, relaxed": -7.8}, "range_in_decades": 3.6}, "400 °C": {"prefactor_THz": 0.77, "log10_of_the_rate_per_second": {"r²SCAN": -4.4, "HSE06": -3.2, "DD-PBE0": -3.0, "HISS": -1.6, "HSE06, relaxed": -3.3}, "range_in_decades": 2.8}}}], "barriers_of_the_other_hops_that_were_found,_in_r²SCAN_at_the_lower_cutoff_eV": [2.41, 2.65]}], "note_on_the_runs": "A run of rough relaxations has up to four, with the time of all and the steps of the longest.", "run_times": ["rough r²SCAN relaxations of a search, in our DFT code, 6 runs (175 atoms): 147 to 1,128 s each on 4 vCPUs (AMD EPYC, AMD EPYC 9755, Intel Xeon).", "rough r²SCAN bands, with their saddles and descents, in our DFT code, 32 runs (175 atoms): 308 to 5,555 s each on 4 vCPUs (AMD EPYC, AMD EPYC 9755, Intel Xeon).", "r²SCAN saddle search and single point, in our DFT code, 2 runs (175 atoms): 302 to 439 s each on 8 vCPUs (AMD EPYC 9755).", "single points in HSE06, DD-PBE0, HISS, with the search for lower states, in our DFT code (175 atoms): 42 s on one H100.", "HSE06 saddle search and single point, in our DFT code (175 atoms): 31 s on one H100.", "r²SCAN relaxation and single point, in our DFT code, 2 runs (175 atoms): 242 to 253 s each on 8 vCPUs (AMD EPYC 9755, Intel Xeon).", "single points in HSE06, DD-PBE0, HISS, with the search for lower states, in our DFT code, 3 runs (175 atoms): 1,215 to 1,309 s each on 16 vCPUs (AMD EPYC 9755, Intel Xeon 6975P-C).", "HSE06 relaxation and single point, in our DFT code, 2 runs (175 atoms): 723 to 828 s each on 16 vCPUs (AMD EPYC 9755, Intel Xeon 6975P-C).", "the whole cell's rough r²SCAN force constants, by finite differences, in our DFT code, 3 runs (175 atoms): 11,535 to 27,920 s each on 4 vCPUs (AMD EPYC, Intel Xeon).", "HSE06 saddle search and single point, in our DFT code (175 atoms): 1,311 s on 16 vCPUs (Intel Xeon 6975P-C)."]}